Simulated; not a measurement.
{"material": "Fd-3m CoAl₂O₄(110) on R3m BaTiO₃(11-20)", "family": "junctions of semiconductors and insulators", "design": {"substrate": "BaTiO3 R3m", "film": "CoAl2O4", "fit": 1}, "method": "One abrupt interface between two stoichiometric slabs in vacuum, at 0 K, with the film strained to the substrate. Indices are on the axes of each space group's standard setting. Each crystal was relaxed beforehand in r²SCAN+rVV10 in VASP. The learned potential PET-MAD ranked its faces and endings, and with D3 chose the arrangement, and but for magnetic metals and some other magnets set the film's thinning and inner displacements and each slab's far face, which DFT holds as they are. r²SCAN+rVV10 in our DFT code (PAW, 480 eV, dipole correction) relaxed up to 6 Å on each side of the interface, and the same atoms of each slab alone, for up to three pairs of endings. The values are those of the pair with the highest work of separation less the cost of its two cuts, which is the potential's less what the bare slabs gain in DFT. Band edges are those of the unstrained bulk crystals in HSE06, plus any spin–orbit shift from r²SCAN in VASP, lined up by the atoms' potentials in each slab's middle, and followed to the interface along any field there.", "check_against_measurements": {"summary": "The valence offsets were compared with published measurements on 103 pairs, whatever face was measured, and the conduction offsets on 40, many of them derived from measured gaps. They were 0.91 and 0.93 eV off (root mean square). Half of the valence offsets were within 0.38 eV, but 19 missed by over 1 eV, and the worst by 3.9 eV. Sorted afterwards, those with a face that is said to be made neutral by a partly filled plane, or with a warning of a field, did no better than predicting no change, and those with a gap of over 6 eV were about 1.2 eV off. The work and the dipole are unchecked. About a fifth of the library was added after this comparison: most of its magnets, ordered alloys and semimetals, every crystal of over 24 atoms, and those with Pr, Nd or a noble gas.", "properties": {"valence offset": {"bar": "missed, with a mean error in a change of 0.92 eV, against a bar of 0.35 and 1.76 for predicting no change", "least_change_taken_as_resolved": "0.95 eV"}, "conduction offset": {"bar": "missed, with a mean error in a change of 0.70 eV, against a bar of 0.35 and 1.42 for predicting no change", "least_change_taken_as_resolved": "0.95 eV"}}}, "known_limit": "Our DFT code often warns that a k-mesh, which is shifted off Γ, lacks the crystal's symmetry. For 107 bulk crystals with that warning, the HSE06 gaps were within 0.1 eV of VASP's. Its effect on the slabs is untested.", "warnings": ["HSE06 can miss a magnet's gap by over 1 eV. It makes those of iron(III)'s and chromium(III)'s oxides too wide, and those of manganese(II)'s compounds too narrow.", "Nothing tests how far the two crystals would react in time, or whether this interface could be grown. Other faces, endings or oxygen contents can give very different values."], "caution": "Some of these results are doubtful; see the notes after them.", "substrate": {"formula": "BaTiO3", "space_group": "R3m", "lattice_lengths_A": [5.654, 5.654, 6.944], "face": "(11-20)", "cells_in_the_ending": 1, "outer_planes_before_relaxing": "O, BaTiO at 1.4 Å, O₂ at 2.8 Å (the cut goes through a plane of O₂, and leaves it partly filled, with O)", "on_the_relaxed_bare_face": "each element's outermost atom lies at a depth of 0.0 Å for O, 1.0 Å for Ba and 1.2 Å for Ti", "hse06_gap_eV": 3.67, "r2scan_rvv10_gap_without_spin_orbit_coupling_eV": 2.6, "spin_orbit_coupling_included": true, "bare_ionisation_energy_eV": 7.01, "bare_electron_affinity_eV": 3.35}, "film": {"formula": "CoAl2O4", "space_group": "Fd-3m", "lattice_lengths_A": [8.068, 8.068, 8.068], "face": "(110)", "cells_in_the_ending": 1, "outer_planes_before_relaxing": "AlO, O at 0.3 Å, Co₂Al₂O₄ at 1.6 Å, Al₂O₂ at 2.9 Å (the cut goes through a plane of Al₂O₂, and leaves it partly filled, with AlO)", "on_the_relaxed_bare_face": "each element's outermost atom lies at a depth of 0.0 Å for O, 0.5 Å for Al and 1.4 Å for Co", "space_group_note": "The group is that without the spins. The cell was relaxed in a magnetic order of lower symmetry.", "note": "The lattice lengths are the unstrained crystal's, and the bare levels the strained film's.", "hse06_gap_eV": 5.09, "r2scan_rvv10_gap_without_spin_orbit_coupling_eV": 2.26, "spin_orbit_coupling_included": false, "bare_ionisation_energy_eV": 7.22, "bare_electron_affinity_eV": 2.13}, "fit": "1 cell of CoAl₂O₄(110) on 2 of BaTiO₃(11-20), with [1-10] along [1-102], in 45.3 Å² and 168 atoms; the film is strained by −0.6% and −0.9% in the plane and +0.6% along its normal", "values": {"valence_offset_eV": 1.14, "conduction_offset_eV": 2.56, "work_of_separation_J_per_m2": 2.85, "shortest_distance_across_A": 1.83, "interface_dipole_eV": 1.35, "alignment": "staggered (type II), with the lower conduction edge in BaTiO₃ and the higher valence edge in CoAl₂O₄"}, "standard_errors": {}, "definitions": {"valence_offset_eV": "The film's valence edge less the substrate's.", "conduction_offset_eV": "The film's conduction edge less the substrate's.", "work_of_separation_J_per_m2": "The energy to part the interface into two relaxed slabs, with the film still strained.", "shortest_distance_across_A": "The shortest distance between an atom of the substrate and one of the film.", "interface_dipole_eV": "How far joining raises the film's levels against the substrate's, from where a common vacuum level puts them."}, "search": ["the learned potential PET-MAD, with D3's dispersion, relaxed 32 placings, and has a work of separation of 2.86 J/m² for this one", "BaTiO₃ ends, before relaxing and in one cell of its face, in O, BaTiO at 1.4 Å, O₂ at 2.8 Å (the cut goes through a plane of O₂, and leaves it partly filled, with O)", "CoAl₂O₄ ends, before relaxing and in one cell of its face, in AlO, O at 0.3 Å, Co₂Al₂O₄ at 1.6 Å, Al₂O₂ at 2.9 Å (the cut goes through a plane of Al₂O₂, and leaves it partly filled, with AlO)", "the potential has no spin, and was given Zn in place of Co"], "other_endings": [], "bonding": "shortest distance across 1.83 Å (Al–O, the film's atom first); contacts within 1.17 times their covalent radii and 0.7 Å of both atoms' shortest: Al–O 4.4 per nm² at 1.83–1.89 Å, Co–O 2.2 per nm² at 1.92 Å, O–Ti 4.4 per nm² at 1.97–2.08 Å, O–Ba 4.4 per nm² at 2.71–3.20 Å, Co–Ba 2.2 per nm² at 3.35 Å", "magnetism": ["bulk CoAl₂O₄ is antiferromagnetic, with 2.6 µB on Co, which came lowest from 2 collinear starts in VASP's r²SCAN before it was relaxed, by 16 meV for each magnetic atom; longer and non-collinear orders weren't tried, and the real crystal's may differ", "in our DFT code's spheres, which differ from VASP's, its magnetic atoms nearest the interface have 2.4 µB on Co, against 2.4 µB on Co at the bare face; inside the slab they have 2.4 µB on Co", "CoAl₂O₄'s cells are counted as magnetic ones, and its slab's moments needn't cancel", "with spins started as in the bulk, the joined cell has 0.0 µB, and its parts 0.0"], "moments_of_the_structures_atoms_bohr_magnetons": [-0.0, -0.0, 0.0, 0.0, -0.0, -0.0, 0.0, 0.0, 0.0, -0.0, -0.0, 0.0, -0.0, -0.0, -0.0, -0.0, -0.0, -0.0, -0.0, -0.0, -0.0, -0.0, -0.0, 0.0, -0.0, 0.0, -0.0, -0.0, -0.0, -0.0, -0.0, 0.0, -0.01, 0.0, -0.05, 0.0, 0.0, 0.0, -0.0, 0.0, 0.0, -0.0, 0.0, -0.0, 0.0, -0.0, -0.0, -0.0, 0.0, -0.0, -0.0, 0.0, -0.0, 0.0, 0.0, -0.0, -0.0, -0.0, 0.0, 0.0, -0.0, 0.0, -0.0, 0.0, -0.0, 0.0, -0.0, 0.0, 0.0, 0.0, 0.05, 0.0, -0.01, 2.41, -2.33, 0.0, 0.0, -0.06, 0.06, 0.06, -0.06, -0.05, 0.04, 0.0, -0.0, 0.04, -0.06, 2.41, -2.39, -0.0, -0.0, -0.07, 0.06, 0.06, -0.06, -0.06, 0.05, 0.0, -0.0, 0.06, -0.06, 2.41, -2.41, 0.0, -0.0, -0.06, 0.06, 0.06, -0.06, -0.06, 0.06, -0.0, -0.0, 0.06, -0.06, 2.41, -2.41, 0.0, 0.0, -0.06, 0.06, 0.06, -0.06, -0.06, 0.06, -0.0, -0.0, 0.06, -0.06, 2.41, -2.41, 0.0, 0.0, -0.06, 0.06, 0.06, -0.06, -0.05, 0.06, 0.0, 0.0, 0.06, -0.06, 2.42, -2.41, -0.0, -0.0, -0.06, 0.06, 0.06, -0.06, -0.06, 0.05, 0.0, 0.0, 0.05, -0.05, 2.36, -2.41, 0.0, 0.0, -0.05, 0.08, 0.07, -0.06, -0.0, -0.0, 0.03], "structure": {"cell_A": [[0.015, 5.664, 0.0], [-8.003, 0.0, 0.0], [0.0, 0.0, 53.76]], "symbols": "O Ba Ti O O O Ba Ti O O O Ba Ti O O O Ba Ti O O O Ba Ti O O O Ba Ti O O O Ba Ti O O O Ba Ti O O O Ba Ti O O O Ba Ti O O O Ba Ti O O O Ba Ti O O O Ba Ti O O O Ba Ti O O O Al O Co Co Al Al O O O O O O Al Al O O Co Co Al Al O O O O O O Al Al O O Co Co Al Al O O O O O O Al Al O O Co Co Al Al O O O O O O Al Al O O Co Co Al Al O O O O O O Al Al O O Co Co Al Al O O O O O O Al Al O O Co Co Al Al O O O O O Al O", "substrate_atoms": 70, "positions_from_the_learned_potential_A": [[-2.03, 4.23, 6.87], [-0.0, 5.64, 7.9], [-2.0, 3.03, 8.12], [-0.04, 2.67, 8.04], [-2.03, 4.16, 9.54], [-2.04, 1.24, 9.38], [0.0, 2.82, 10.9], [-1.94, 0.08, 10.84], [-0.06, 5.61, 10.85], [-2.04, 1.34, 12.26], [-2.03, 4.17, 12.3], [0.01, 5.66, 13.69], [-1.95, 2.89, 13.69], [-0.06, 2.77, 13.69], [-2.03, 4.17, 15.09], [-2.04, 1.34, 15.13], [0.0, 2.83, 16.52], [-1.96, 0.05, 16.52], [-0.05, 5.6, 16.52], [-2.04, 1.34, 17.92], [-2.03, 4.17, 17.95], [0.01, 5.66, 19.35], [-1.95, 2.89, 19.35], [-0.06, 2.77, 19.35], [-2.02, 4.15, 20.73], [-2.03, 1.32, 20.79], [-0.04, 2.81, 22.17], [-2.13, 0.05, 22.2], [-7.95, 5.6, 22.19], [-2.04, 1.3, 23.57], [-1.98, 4.14, 23.53], [-0.03, 5.5, 24.84], [-2.14, 2.94, 25.02], [-7.99, 2.67, 25.09], [-1.93, 4.27, 26.21], [-6.03, 4.23, 6.87], [-4.01, 5.64, 7.9], [-6.0, 3.03, 8.12], [-4.04, 2.67, 8.04], [-6.03, 4.16, 9.54], [-6.05, 1.24, 9.38], [-4.0, 2.82, 10.9], [-5.95, 0.08, 10.84], [-4.06, 5.61, 10.85], [-6.04, 1.34, 12.26], [-6.03, 4.17, 12.3], [-3.99, 5.66, 13.69], [-5.96, 2.89, 13.69], [-4.06, 2.77, 13.69], [-6.03, 4.17, 15.09], [-6.04, 1.34, 15.13], [-4.0, 2.83, 16.52], [-5.96, 0.05, 16.52], [-4.05, 5.6, 16.52], [-6.04, 1.34, 17.92], [-6.03, 4.17, 17.95], [-3.99, 5.66, 19.35], [-5.96, 2.89, 19.35], [-4.06, 2.77, 19.35], [-6.02, 4.15, 20.75], [-6.01, 1.33, 20.8], [-4.02, 2.83, 22.16], [-6.06, 0.09, 22.18], [-4.0, 5.58, 22.18], [-5.99, 1.31, 23.63], [-6.02, 4.15, 23.64], [-4.01, 0.03, 25.31], [-5.95, 2.95, 25.02], [-4.03, 2.79, 24.99], [-6.09, 4.28, 26.4], [-1.64, 1.84, 46.89], [-0.05, 1.85, 46.35], [-6.24, 1.85, 46.39], [-3.0, 1.85, 45.57], [-0.96, 4.69, 45.0], [-5.94, 0.57, 45.04], [-5.93, 3.13, 45.05], [-7.87, 3.17, 45.12], [-4.18, 3.33, 45.11], [-4.19, 0.37, 45.11], [-7.88, 0.54, 45.11], [-6.21, 1.85, 43.77], [-5.97, 4.68, 44.04], [-4.01, 4.68, 43.89], [-0.08, 1.85, 43.64], [-1.92, 1.85, 43.6], [-2.16, 4.68, 43.59], [-7.0, 4.68, 42.33], [-4.99, 1.86, 42.25], [-2.08, 3.26, 42.32], [-2.09, 0.45, 42.32], [-3.96, 0.26, 42.31], [-0.17, 0.57, 42.28], [-0.16, 3.13, 42.29], [-3.95, 3.45, 42.32], [-2.16, 4.68, 41.05], [-1.95, 1.85, 41.05], [-0.06, 1.85, 40.88], [-4.05, 4.68, 40.88], [-5.95, 4.69, 40.71], [-6.17, 1.85, 40.71], [-3.04, 1.84, 39.45], [-1.07, 4.7, 39.45], [-6.07, 0.44, 39.44], [-6.06, 3.27, 39.45], [-7.96, 3.12, 39.45], [-4.15, 3.42, 39.45], [-4.17, 0.27, 39.44], [-7.96, 0.6, 39.44], [-6.17, 1.85, 38.18], [-5.95, 4.69, 38.18], [-4.05, 4.68, 38.01], [-0.06, 1.85, 38.01], [-1.95, 1.86, 37.84], [-2.16, 4.68, 37.84], [-7.04, 4.67, 36.58], [-5.08, 1.86, 36.58], [-2.06, 3.27, 36.58], [-2.06, 0.44, 36.58], [-3.97, 0.29, 36.58], [-0.16, 0.59, 36.58], [-0.16, 3.1, 36.58], [-3.95, 3.43, 36.58], [-2.16, 4.68, 35.31], [-1.95, 1.85, 35.31], [-0.06, 1.85, 35.14], [-4.05, 4.68, 35.14], [-5.95, 4.69, 34.97], [-6.17, 1.85, 34.97], [-3.04, 1.84, 33.71], [-1.07, 4.7, 33.71], [-6.07, 0.44, 33.71], [-6.06, 3.27, 33.71], [-7.96, 3.12, 33.71], [-4.15, 3.42, 33.71], [-4.17, 0.27, 33.71], [-7.96, 0.6, 33.71], [-6.17, 1.85, 32.44], [-5.95, 4.69, 32.44], [-4.05, 4.68, 32.27], [-0.06, 1.85, 32.27], [-1.95, 1.86, 32.1], [-2.16, 4.68, 32.1], [-7.02, 4.68, 30.83], [-5.04, 1.86, 30.84], [-2.07, 3.27, 30.84], [-2.08, 0.43, 30.84], [-3.96, 0.27, 30.83], [-0.16, 0.58, 30.86], [-0.16, 3.11, 30.87], [-3.95, 3.44, 30.86], [-2.16, 4.69, 29.56], [-1.92, 1.85, 29.58], [-0.05, 1.85, 29.48], [-4.04, 4.66, 29.32], [-5.99, 4.68, 29.18], [-6.2, 1.84, 29.27], [-3.07, 1.83, 28.0], [-1.16, 4.69, 27.94], [-6.04, 0.46, 28.05], [-5.97, 3.25, 27.98], [-7.94, 3.15, 28.08], [-4.19, 3.31, 28.12], [-4.23, 0.3, 27.99], [-7.95, 0.56, 27.96], [-6.21, 1.69, 26.65], [-0.13, 1.99, 26.78], [-1.85, 1.58, 26.42]], "relaxed_positions_A": [[-2.03, 4.23, 6.87], [-0.0, 5.64, 7.9], [-2.0, 3.03, 8.12], [-0.04, 2.67, 8.04], [-2.03, 4.16, 9.54], [-2.04, 1.24, 9.38], [0.0, 2.82, 10.9], [-1.94, 0.08, 10.84], [-0.06, 5.61, 10.85], [-2.04, 1.34, 12.26], [-2.03, 4.17, 12.3], [0.01, 5.66, 13.69], [-1.95, 2.89, 13.69], [-0.06, 2.77, 13.69], [-2.03, 4.17, 15.09], [-2.04, 1.34, 15.13], [0.0, 2.83, 16.52], [-1.96, 0.05, 16.52], [-0.05, 5.6, 16.52], [-2.04, 1.34, 17.92], [-2.03, 4.17, 17.95], [0.01, 5.66, 19.35], [-1.95, 2.89, 19.35], [-0.06, 2.77, 19.35], [-2.02, 4.16, 20.72], [-2.03, 1.33, 20.78], [-0.04, 2.8, 22.16], [-2.13, 0.05, 22.2], [-7.95, 5.61, 22.18], [-2.04, 1.31, 23.57], [-1.98, 4.15, 23.52], [-0.03, 5.5, 24.84], [-2.14, 2.92, 25.0], [-7.98, 2.67, 25.08], [-1.92, 4.25, 26.22], [-6.03, 4.23, 6.87], [-4.01, 5.64, 7.9], [-6.0, 3.03, 8.12], [-4.04, 2.67, 8.04], [-6.03, 4.16, 9.54], [-6.05, 1.24, 9.38], [-4.0, 2.82, 10.9], [-5.95, 0.08, 10.84], [-4.06, 5.61, 10.85], [-6.04, 1.34, 12.26], [-6.03, 4.17, 12.3], [-3.99, 5.66, 13.69], [-5.96, 2.89, 13.69], [-4.06, 2.77, 13.69], [-6.03, 4.17, 15.09], [-6.04, 1.34, 15.13], [-4.0, 2.83, 16.52], [-5.96, 0.05, 16.52], [-4.05, 5.6, 16.52], [-6.04, 1.34, 17.92], [-6.03, 4.17, 17.95], [-3.99, 5.66, 19.35], [-5.96, 2.89, 19.35], [-4.06, 2.77, 19.35], [-6.02, 4.16, 20.75], [-6.01, 1.34, 20.8], [-4.02, 2.83, 22.15], [-6.06, 0.08, 22.18], [-4.0, 5.59, 22.18], [-5.99, 1.32, 23.64], [-6.02, 4.16, 23.63], [-4.01, 0.01, 25.32], [-5.95, 2.94, 24.99], [-4.04, 2.79, 24.98], [-6.08, 4.28, 26.4], [-1.64, 1.85, 46.91], [-0.05, 1.86, 46.36], [-6.24, 1.85, 46.41], [-3.0, 1.85, 45.59], [-0.97, 4.7, 45.02], [-5.94, 0.58, 45.06], [-5.94, 3.14, 45.06], [-7.88, 3.18, 45.13], [-4.19, 3.33, 45.13], [-4.19, 0.38, 45.13], [-7.88, 0.54, 45.13], [-6.21, 1.86, 43.78], [-5.97, 4.69, 44.06], [-4.01, 4.69, 43.91], [-0.08, 1.86, 43.66], [-1.93, 1.86, 43.62], [-2.16, 4.69, 43.61], [-7.0, 4.68, 42.35], [-4.99, 1.86, 42.26], [-2.09, 3.26, 42.34], [-2.1, 0.45, 42.34], [-3.96, 0.26, 42.33], [-0.17, 0.57, 42.3], [-0.16, 3.13, 42.3], [-3.96, 3.45, 42.33], [-2.16, 4.69, 41.07], [-1.96, 1.86, 41.07], [-0.06, 1.86, 40.9], [-4.06, 4.69, 40.9], [-5.95, 4.69, 40.73], [-6.17, 1.85, 40.73], [-3.04, 1.85, 39.46], [-1.07, 4.7, 39.46], [-6.07, 0.44, 39.46], [-6.06, 3.27, 39.46], [-7.97, 3.12, 39.46], [-4.15, 3.42, 39.46], [-4.18, 0.27, 39.46], [-7.96, 0.61, 39.46], [-6.17, 1.85, 38.2], [-5.95, 4.69, 38.2], [-4.06, 4.69, 38.03], [-0.06, 1.86, 38.03], [-1.95, 1.86, 37.86], [-2.16, 4.69, 37.86], [-7.04, 4.68, 36.59], [-5.08, 1.87, 36.59], [-2.06, 3.27, 36.59], [-2.07, 0.44, 36.59], [-3.97, 0.29, 36.59], [-0.16, 0.59, 36.59], [-0.17, 3.11, 36.59], [-3.95, 3.44, 36.59], [-2.16, 4.69, 35.33], [-1.96, 1.86, 35.33], [-0.06, 1.86, 35.16], [-4.06, 4.69, 35.16], [-5.95, 4.69, 34.99], [-6.17, 1.85, 34.99], [-3.04, 1.85, 33.72], [-1.07, 4.7, 33.72], [-6.07, 0.44, 33.72], [-6.06, 3.27, 33.72], [-7.97, 3.12, 33.72], [-4.15, 3.42, 33.72], [-4.18, 0.27, 33.72], [-7.96, 0.61, 33.72], [-6.17, 1.85, 32.46], [-5.95, 4.69, 32.46], [-4.06, 4.69, 32.29], [-0.06, 1.86, 32.29], [-1.95, 1.86, 32.12], [-2.16, 4.69, 32.12], [-7.02, 4.68, 30.84], [-5.06, 1.86, 30.85], [-2.07, 3.27, 30.85], [-2.08, 0.44, 30.85], [-3.97, 0.27, 30.84], [-0.17, 0.59, 30.86], [-0.16, 3.11, 30.88], [-3.95, 3.44, 30.87], [-2.16, 4.69, 29.57], [-1.93, 1.85, 29.59], [-0.06, 1.86, 29.48], [-4.04, 4.67, 29.34], [-5.98, 4.68, 29.18], [-6.21, 1.85, 29.26], [-3.04, 1.84, 27.96], [-1.17, 4.69, 27.93], [-6.04, 0.46, 28.05], [-5.97, 3.25, 27.97], [-7.94, 3.15, 28.08], [-4.19, 3.3, 28.14], [-4.23, 0.31, 28.0], [-7.95, 0.56, 27.96], [-6.21, 1.7, 26.65], [-0.13, 2.0, 26.77], [-1.84, 1.56, 26.39]], "largest_force_eV_per_A": 0.017}, "notes_on_the_results": {"warnings": ["BaTiO₃'s bare levels, and so the dipole, are those of its partly filled plane, and may be far from a real surface's. So may the line-up, where the crystals hardly bond.", "The slab of CoAl₂O₄ carries a field, by which its levels are put 0.21 eV higher at the interface than in its middle. The values are less sure for that.", "Alone, the slab of CoAl₂O₄ has states deep in its gap, as a face that isn't fully reconstructed does. Its bare levels, the dipole and the work may therefore be far from a real surface's, and so may the line-up where the crystals hardly bond."]}, "run_times": ["structure search with the learned potential PET-MAD and D3 (168 atoms): 468 s on 16 vCPUs (Intel Xeon).", "r²SCAN+rVV10 potentials and edges of a bulk crystal in our DFT code, 2 runs (5 to 14 atoms): 8 to 10 s each on 16 vCPUs (AMD EPYC, Intel Xeon).", "HSE06 band edges of a bulk crystal in our DFT code, 2 runs (5 to 14 atoms): 6 to 35 s each on 16 vCPUs (AMD EPYC).", "r²SCAN+rVV10 relaxation of a slab in our DFT code, 3 runs (70 to 168 atoms): 51 to 1,036 s each on 16 vCPUs (AMD EPYC).", "r²SCAN+rVV10 single point of a slab in our DFT code (168 atoms): 255 s on 60 vCPUs (Intel Xeon).", "r²SCAN+rVV10 single point of a slab in our DFT code, 2 runs (70 to 98 atoms): 61 to 136 s each on 16 vCPUs (AMD EPYC)."]}